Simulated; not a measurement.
{"material": "Fm-3m SrO(100) on I4/mmm Bi₂O₂Te(112)", "family": "junctions of semiconductors and insulators", "design": {"substrate": "Bi2O2Te", "film": "SrO", "fit": 1}, "method": "One abrupt interface between two stoichiometric slabs in vacuum, at 0 K, with the film strained to the substrate. Indices are on the axes of each space group's standard setting. Each crystal was relaxed beforehand in r²SCAN+rVV10 in VASP. The learned potential PET-MAD ranked its faces and endings, and with D3 chose the arrangement, and but for magnetic metals and some other magnets set the film's thinning and inner displacements and each slab's far face, which DFT holds as they are. r²SCAN+rVV10 in our DFT code (PAW, 480 eV, dipole correction) relaxed up to 6 Å on each side of the interface, and the same atoms of each slab alone, for up to three pairs of endings. The values are those of the pair with the highest work of separation less the cost of its two cuts, which is the potential's less what the bare slabs gain in DFT. Band edges are those of the unstrained bulk crystals in HSE06, plus any spin–orbit shift, lined up by the atoms' potentials in each slab's middle, and followed to the interface along any field there. The spin–orbit shifts of Bi₂O₂Te are HSE06's own, on that build. They're how far the whole zone's edges move, against the mean potential, when the coupling is turned on. The spin–orbit shifts of SrO are from r²SCAN in VASP.", "check_against_measurements": {"summary": "The valence offsets were compared with published measurements on 103 pairs, whatever face was measured, and the conduction offsets on 40, many of them derived from measured gaps. They were 0.91 and 0.93 eV off (root mean square). Half of the valence offsets were within 0.38 eV, but 19 missed by over 1 eV, and the worst by 3.9 eV. Sorted afterwards, those with a face that is said to be made neutral by a partly filled plane, or with a warning of a field, did no better than predicting no change, and those with a gap of over 6 eV were about 1.2 eV off. The work and the dipole are unchecked. About a fifth of the library was added after this comparison: most of its magnets, ordered alloys and semimetals, every crystal of over 24 atoms, and those with Pr, Nd or a noble gas.", "properties": {"valence offset": {"bar": "missed, with a mean error in a change of 0.92 eV, against a bar of 0.35 and 1.76 for predicting no change", "least_change_taken_as_resolved": "0.95 eV"}, "conduction offset": {"bar": "missed, with a mean error in a change of 0.70 eV, against a bar of 0.35 and 1.42 for predicting no change", "least_change_taken_as_resolved": "0.95 eV"}}}, "known_limit": "Our DFT code often warns that a k-mesh, which is shifted off Γ, lacks the crystal's symmetry. For 107 bulk crystals with that warning, the HSE06 gaps were within 0.1 eV of VASP's. Its effect on the slabs is untested.", "warnings": ["Nothing tests how far the two crystals would react in time, or whether this interface could be grown. Other faces, endings or oxygen contents can give very different values."], "caution": "Some of these results are doubtful; see the notes after them.", "substrate": {"formula": "Bi2O2Te", "space_group": "I4/mmm", "lattice_lengths_A": [3.98, 3.98, 12.696], "face": "(112)", "cells_in_the_ending": 1, "outer_planes_before_relaxing": "Bi, O₂Te at 0.8 Å, Bi at 1.6 Å, Bi at 2.6 Å", "on_the_relaxed_bare_face": "each element's outermost atom lies at a depth of 0.0 Å for Bi, 0.3 Å for Te and 0.5 Å for O", "hse06_gap_eV": 0.1, "r2scan_rvv10_gap_without_spin_orbit_coupling_eV": 0.18, "spin_orbit_coupling_included": true, "bare_ionisation_energy_eV": 4.63, "bare_electron_affinity_eV": 4.53}, "film": {"formula": "SrO", "space_group": "Fm-3m", "lattice_lengths_A": [5.149, 5.149, 5.149], "face": "(100)", "cells_in_the_ending": 1, "outer_planes_before_relaxing": "SrO, SrO at 2.6 Å", "on_the_relaxed_bare_face": "each element's outermost atom lies at a depth of 0.0 Å for Sr and 0.1 Å for O", "note": "The lattice lengths are the unstrained crystal's, and the bare levels the strained film's.", "hse06_gap_eV": 4.77, "r2scan_rvv10_gap_without_spin_orbit_coupling_eV": 3.75, "spin_orbit_coupling_included": true, "bare_ionisation_energy_eV": 4.75, "bare_electron_affinity_eV": -0.03}, "fit": "6 cells of SrO(100) on 2 of Bi₂O₂Te(112), with [011] along [11-1], in 78.2 Å² and 174 atoms; the film is strained by +3.1% and −4.6% in the plane and +0.4% along its normal", "values": {"valence_offset_eV": -1.84, "conduction_offset_eV": 2.84, "work_of_separation_J_per_m2": 0.84, "shortest_distance_across_A": 2.24, "interface_dipole_eV": -1.73, "alignment": "straddling (type I), with the lower conduction edge in Bi₂O₂Te and the higher valence edge in Bi₂O₂Te"}, "standard_errors": {}, "definitions": {"valence_offset_eV": "The film's valence edge less the substrate's.", "conduction_offset_eV": "The film's conduction edge less the substrate's.", "work_of_separation_J_per_m2": "The energy to part the interface into two relaxed slabs, with the film still strained.", "shortest_distance_across_A": "The shortest distance between an atom of the substrate and one of the film.", "interface_dipole_eV": "How far joining raises the film's levels against the substrate's, from where a common vacuum level puts them."}, "search": ["the learned potential PET-MAD, with D3's dispersion, relaxed 32 placings, and has a work of separation of 0.92 J/m² for this one", "Bi₂O₂Te ends, before relaxing and in one cell of its face, in Bi, O₂Te at 0.8 Å, Bi at 1.6 Å, Bi at 2.6 Å", "SrO ends, before relaxing and in one cell of its face, in SrO, SrO at 2.6 Å"], "other_endings": [], "bonding": "shortest distance across 2.24 Å (O–Bi, the film's atom first); contacts within 1.17 times their covalent radii and 0.7 Å of both atoms' shortest: O–Bi 2.6 per nm² at 2.24 Å, Sr–O 5.1 per nm² at 2.70–2.73 Å, Sr–Te 3.8 per nm² at 3.19–3.53 Å", "structure": {"cell_A": [[0.0, 6.944, 0.0], [-11.256, 0.0, 0.0], [0.0, 0.0, 53.76]], "symbols": "Bi O O Te Bi Bi O O Te Bi Bi O O Te Bi Bi O O Te Bi Bi O O Te Bi Bi O O Te Bi Bi O O Te Bi Bi O O Te Bi Bi O O Te Bi Bi O O Te Bi Bi O O Te Bi Bi O O Te Bi Bi O O Te Bi Bi O O Te Bi Bi O O Te Bi Bi O O Te Bi Bi O O Te Bi Bi O O Te Bi Sr O Sr O Sr O Sr O Sr O Sr O Sr O Sr O Sr O Sr O Sr O Sr O Sr O Sr O Sr O Sr O Sr O Sr O Sr O Sr O Sr O Sr O Sr O Sr O Sr O Sr O Sr O Sr O Sr O Sr O Sr O Sr O Sr O Sr O Sr O Sr O Sr O Sr O Sr O Sr O Sr O Sr O", "substrate_atoms": 90, "positions_from_the_learned_potential_A": [[-2.81, 0.49, 7.21], [-1.49, 5.73, 7.65], [-4.14, 5.73, 7.65], [-5.63, 2.13, 7.47], [-2.82, 4.11, 8.34], [-5.63, 6.27, 9.18], [-4.2, 4.5, 10.11], [-1.43, 4.5, 10.11], [-2.82, 1.05, 10.1], [-0.0, 2.87, 10.84], [-2.81, 5.06, 11.88], [-1.41, 3.37, 12.67], [-4.22, 3.37, 12.67], [-5.63, 6.84, 12.67], [-2.81, 1.68, 13.46], [-5.63, 3.92, 14.46], [-4.22, 2.23, 15.24], [-1.41, 2.23, 15.24], [-2.81, 5.7, 15.24], [-0.0, 0.54, 16.03], [-2.81, 2.78, 17.03], [-1.41, 1.09, 17.82], [-4.22, 1.09, 17.82], [-5.63, 4.56, 17.82], [-2.81, 6.34, 18.6], [-5.63, 1.64, 19.6], [-4.22, 6.89, 20.39], [-1.41, 6.89, 20.39], [-2.81, 3.42, 20.39], [-0.0, 5.2, 21.18], [-2.81, 0.5, 22.17], [-1.41, 5.75, 22.96], [-4.22, 5.75, 22.96], [-5.63, 2.28, 22.96], [-2.74, 4.05, 23.73], [-5.62, 6.35, 24.66], [-4.22, 4.64, 25.53], [-1.45, 4.61, 25.57], [-2.77, 1.16, 25.49], [-11.25, 2.78, 26.83], [-2.77, 5.09, 27.26], [-1.57, 3.45, 28.28], [-4.27, 3.49, 28.06], [-5.63, 6.9, 27.98], [-3.16, 1.75, 28.58], [-8.44, 0.49, 7.21], [-7.12, 5.73, 7.65], [-9.77, 5.73, 7.65], [-0.01, 2.13, 7.47], [-8.44, 4.11, 8.34], [-0.0, 6.27, 9.18], [-9.83, 4.5, 10.11], [-7.06, 4.5, 10.11], [-8.44, 1.05, 10.1], [-5.63, 2.87, 10.84], [-8.44, 5.06, 11.88], [-7.04, 3.37, 12.67], [-9.85, 3.37, 12.67], [0.0, 6.84, 12.67], [-8.44, 1.68, 13.46], [-11.26, 3.92, 14.46], [-9.85, 2.23, 15.24], [-7.04, 2.23, 15.24], [-8.44, 5.7, 15.24], [-5.63, 0.54, 16.03], [-8.44, 2.78, 17.03], [-7.04, 1.09, 17.82], [-9.85, 1.09, 17.82], [0.0, 4.56, 17.82], [-8.44, 6.34, 18.6], [-11.26, 1.64, 19.6], [-9.85, 6.89, 20.39], [-7.04, 6.89, 20.39], [-8.44, 3.42, 20.39], [-5.63, 5.2, 21.18], [-8.44, 0.5, 22.17], [-7.04, 5.75, 22.96], [-9.85, 5.75, 22.96], [0.0, 2.28, 22.96], [-8.51, 4.05, 23.73], [-11.25, 6.25, 24.8], [-9.81, 4.61, 25.57], [-7.03, 4.65, 25.53], [-8.48, 1.15, 25.49], [-5.62, 3.03, 26.23], [-8.48, 5.09, 27.26], [-6.99, 3.49, 28.06], [-9.68, 3.45, 28.28], [-11.25, 6.93, 28.17], [-8.1, 1.75, 28.58], [-5.63, 0.33, 46.55], [-3.75, 2.06, 46.47], [-3.75, 2.07, 43.99], [-5.63, 0.33, 43.99], [-5.63, 0.33, 41.4], [-3.75, 2.06, 41.4], [-3.75, 2.06, 38.82], [-5.63, 0.33, 38.82], [-5.63, 0.33, 36.23], [-3.75, 2.06, 36.23], [-3.77, 2.1, 33.63], [-5.63, 0.37, 33.61], [-5.63, 0.32, 31.14], [-3.7, 2.1, 30.74], [-1.88, 0.33, 46.55], [-0.0, 2.06, 46.47], [-11.26, 2.07, 43.99], [-1.88, 0.33, 43.99], [-1.88, 0.33, 41.4], [-11.26, 2.06, 41.4], [-11.26, 2.06, 38.82], [-1.88, 0.33, 38.82], [-1.88, 0.33, 36.23], [-11.26, 2.06, 36.23], [-0.0, 2.08, 33.69], [-1.9, 0.34, 33.66], [-1.76, 0.26, 31.18], [-0.0, 2.07, 31.29], [-9.38, 0.33, 46.55], [-7.5, 2.06, 46.47], [-7.5, 2.07, 43.99], [-9.38, 0.33, 43.99], [-9.38, 0.33, 41.4], [-7.5, 2.06, 41.4], [-7.5, 2.06, 38.82], [-9.38, 0.33, 38.82], [-9.38, 0.33, 36.23], [-7.5, 2.06, 36.23], [-7.49, 2.1, 33.63], [-9.35, 0.34, 33.66], [-9.51, 0.26, 31.18], [-7.55, 2.1, 30.74], [-5.63, 3.8, 46.55], [-3.75, 5.53, 46.47], [-3.75, 5.54, 43.99], [-5.63, 3.8, 43.99], [-5.63, 3.8, 41.4], [-3.75, 5.54, 41.4], [-3.75, 5.54, 38.82], [-5.63, 3.8, 38.82], [-5.63, 3.8, 36.23], [-3.75, 5.54, 36.23], [-3.78, 5.49, 33.61], [-5.63, 3.76, 33.73], [-5.63, 4.02, 30.31], [-3.73, 5.57, 31.14], [-1.88, 3.8, 46.55], [-0.0, 5.53, 46.47], [-11.26, 5.54, 43.99], [-1.88, 3.8, 43.99], [-1.88, 3.8, 41.4], [-11.26, 5.54, 41.4], [-11.26, 5.54, 38.82], [-1.88, 3.8, 38.82], [-1.88, 3.8, 36.23], [-11.26, 5.54, 36.23], [-0.0, 5.51, 33.74], [-1.91, 3.79, 33.66], [-1.76, 3.85, 30.97], [-0.0, 5.51, 31.34], [-9.38, 3.8, 46.55], [-7.5, 5.53, 46.47], [-7.5, 5.54, 43.99], [-9.38, 3.8, 43.99], [-9.38, 3.8, 41.4], [-7.5, 5.54, 41.4], [-7.5, 5.54, 38.82], [-9.38, 3.8, 38.82], [-9.38, 3.8, 36.23], [-7.5, 5.54, 36.23], [-7.48, 5.49, 33.61], [-9.35, 3.79, 33.65], [-9.5, 3.86, 30.97], [-7.53, 5.57, 31.14]], "relaxed_positions_A": [[-2.81, 0.49, 7.21], [-1.49, 5.73, 7.65], [-4.14, 5.73, 7.65], [-5.63, 2.13, 7.47], [-2.82, 4.11, 8.34], [-5.63, 6.27, 9.18], [-4.2, 4.5, 10.11], [-1.43, 4.5, 10.11], [-2.82, 1.05, 10.1], [-0.0, 2.87, 10.84], [-2.81, 5.06, 11.88], [-1.41, 3.37, 12.67], [-4.22, 3.37, 12.67], [-5.63, 6.84, 12.67], [-2.81, 1.68, 13.46], [-5.63, 3.92, 14.46], [-4.22, 2.23, 15.24], [-1.41, 2.23, 15.24], [-2.81, 5.7, 15.24], [0.0, 0.54, 16.03], [-2.81, 2.78, 17.03], [-1.41, 1.09, 17.82], [-4.22, 1.09, 17.82], [-5.63, 4.56, 17.82], [-2.81, 6.34, 18.6], [-5.63, 1.64, 19.6], [-4.22, 6.89, 20.39], [-1.41, 6.89, 20.39], [-2.81, 3.42, 20.39], [0.0, 5.2, 21.18], [-2.81, 0.5, 22.17], [-1.41, 5.75, 22.96], [-4.22, 5.75, 22.96], [-5.63, 2.28, 22.96], [-2.74, 4.07, 23.76], [-5.63, 6.37, 24.66], [-4.22, 4.65, 25.54], [-1.46, 4.64, 25.58], [-2.77, 1.14, 25.47], [-11.26, 2.83, 26.86], [-2.78, 5.13, 27.27], [-1.57, 3.48, 28.3], [-4.27, 3.5, 28.06], [-5.63, 6.92, 27.99], [-3.16, 1.77, 28.6], [-8.44, 0.49, 7.21], [-7.12, 5.73, 7.65], [-9.77, 5.73, 7.65], [-0.01, 2.13, 7.47], [-8.44, 4.11, 8.34], [-0.0, 6.27, 9.18], [-9.83, 4.5, 10.11], [-7.06, 4.5, 10.11], [-8.44, 1.05, 10.1], [-5.63, 2.87, 10.84], [-8.44, 5.06, 11.88], [-7.04, 3.37, 12.67], [-9.85, 3.37, 12.67], [0.0, 6.84, 12.67], [-8.44, 1.68, 13.46], [-11.26, 3.92, 14.46], [-9.85, 2.23, 15.24], [-7.04, 2.23, 15.24], [-8.44, 5.7, 15.24], [-5.63, 0.54, 16.03], [-8.44, 2.78, 17.03], [-7.04, 1.09, 17.82], [-9.85, 1.09, 17.82], [0.0, 4.56, 17.82], [-8.44, 6.34, 18.6], [-11.26, 1.64, 19.6], [-9.85, 6.89, 20.39], [-7.04, 6.89, 20.39], [-8.44, 3.42, 20.39], [-5.63, 5.2, 21.18], [-8.44, 0.5, 22.17], [-7.04, 5.75, 22.96], [-9.85, 5.75, 22.96], [0.0, 2.28, 22.96], [-8.51, 4.07, 23.76], [-11.26, 6.29, 24.81], [-9.79, 4.64, 25.58], [-7.04, 4.65, 25.54], [-8.49, 1.14, 25.47], [-5.63, 3.03, 26.25], [-8.47, 5.13, 27.27], [-6.99, 3.5, 28.06], [-9.68, 3.48, 28.3], [-11.26, 6.95, 28.16], [-8.1, 1.77, 28.6], [-5.63, 0.33, 46.57], [-3.75, 2.06, 46.49], [-3.75, 2.07, 44.01], [-5.63, 0.33, 44.01], [-5.63, 0.33, 41.43], [-3.75, 2.07, 41.43], [-3.75, 2.07, 38.84], [-5.63, 0.33, 38.84], [-5.63, 0.33, 36.26], [-3.75, 2.07, 36.26], [-3.76, 2.1, 33.67], [-5.63, 0.37, 33.62], [-5.63, 0.32, 31.16], [-3.69, 2.1, 30.75], [-1.88, 0.33, 46.57], [-0.0, 2.06, 46.49], [-11.26, 2.07, 44.01], [-1.88, 0.33, 44.01], [-1.88, 0.33, 41.43], [-11.26, 2.07, 41.43], [-11.26, 2.07, 38.84], [-1.88, 0.33, 38.84], [-1.88, 0.33, 36.26], [-11.26, 2.07, 36.26], [-0.0, 2.09, 33.72], [-1.91, 0.34, 33.67], [-1.75, 0.26, 31.21], [-0.0, 2.07, 31.32], [-9.38, 0.33, 46.57], [-7.51, 2.06, 46.49], [-7.5, 2.07, 44.01], [-9.38, 0.33, 44.01], [-9.38, 0.33, 41.43], [-7.5, 2.07, 41.43], [-7.5, 2.07, 38.84], [-9.38, 0.33, 38.84], [-9.38, 0.33, 36.26], [-7.5, 2.07, 36.26], [-7.49, 2.1, 33.67], [-9.35, 0.34, 33.67], [-9.5, 0.26, 31.21], [-7.56, 2.1, 30.75], [-5.63, 3.8, 46.57], [-3.75, 5.53, 46.49], [-3.75, 5.54, 44.01], [-5.63, 3.8, 44.01], [-5.63, 3.8, 41.43], [-3.75, 5.54, 41.43], [-3.75, 5.54, 38.84], [-5.63, 3.8, 38.84], [-5.63, 3.8, 36.26], [-3.75, 5.54, 36.26], [-3.78, 5.49, 33.64], [-5.63, 3.76, 33.74], [-5.63, 4.01, 30.33], [-3.73, 5.57, 31.15], [-1.88, 3.8, 46.57], [-0.0, 5.53, 46.49], [-11.26, 5.54, 44.01], [-1.88, 3.8, 44.01], [-1.88, 3.8, 41.43], [-11.26, 5.54, 41.43], [-11.26, 5.54, 38.84], [-1.88, 3.8, 38.84], [-1.88, 3.8, 36.26], [-11.26, 5.54, 36.26], [-0.0, 5.51, 33.77], [-1.91, 3.79, 33.66], [-1.76, 3.86, 31.0], [-0.0, 5.52, 31.38], [-9.38, 3.8, 46.57], [-7.51, 5.53, 46.49], [-7.5, 5.54, 44.01], [-9.38, 3.8, 44.01], [-9.38, 3.8, 41.43], [-7.5, 5.54, 41.43], [-7.5, 5.54, 38.84], [-9.38, 3.8, 38.84], [-9.38, 3.8, 36.26], [-7.5, 5.54, 36.26], [-7.48, 5.49, 33.64], [-9.35, 3.79, 33.66], [-9.5, 3.86, 31.0], [-7.52, 5.57, 31.15]], "largest_force_eV_per_A": 0.018}, "notes_on_the_results": {"warnings": ["Spin–orbit coupling may close or invert Bi₂O₂Te's gap, so its edges may be out by a few tenths of an eV.", "The comparison with measurements had no search of the whole zone, and took every spin–orbit shift from r²SCAN, so it doesn't test how the edges of Bi₂O₂Te are found here."]}, "run_times": ["structure search with the learned potential PET-MAD and D3 (174 atoms): 401 s on 16 vCPUs (AMD EPYC).", "r²SCAN+rVV10 potentials and edges of a bulk crystal in our DFT code, 2 runs (2 to 5 atoms): 5 to 6 s each on 16 vCPUs (Intel Xeon).", "HSE06 band edges of a bulk crystal in our DFT code, 2 runs (2 to 5 atoms): 6 s each on 16 vCPUs (AMD EPYC, Intel Xeon).", "r²SCAN+rVV10 relaxation of a slab in our DFT code, 3 runs (84 to 174 atoms): 66 to 1,000 s each on 16 vCPUs (AMD EPYC, Intel Xeon).", "r²SCAN+rVV10 single point of a slab in our DFT code, 3 runs (84 to 174 atoms): 75 to 503 s each on 16 vCPUs (AMD EPYC, Intel Xeon).", "HSE06 band edges of Bi₂O₂Te, at listed points and over the zone, in our DFT code (5 atoms): 12 s on 16 vCPUs (AMD EPYC).", "HSE06 band edges of Bi₂O₂Te over the zone, without and with spin–orbit coupling, each started from r²SCAN, in our DFT code (5 atoms): 234 s on 16 vCPUs (Intel Xeon).", "HSE06 band edges of SrO, at listed points and over the zone, in our DFT code (2 atoms): 7 s on 16 vCPUs (Intel Xeon)."]}